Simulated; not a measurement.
{"formula": "FrRb2Sb", "space_group": "Fm-3m", "property": "band gap", "method": {"name": "HSE06, without phonons or spin–orbit coupling, but for the values that name the coupling", "program": "dft", "known_error": "In our tests on 150 semiconductors to which it gave 1 to 4 eV, HSE06 missed the measured gap by 0.3 eV on average, and was up to about 1 eV too narrow in ionic ones."}, "notes": ["The change that spin–orbit coupling makes to the gap is from HSE06 made self-consistent with it.", "In our tests on 16 gaps under 4 eV, HSE06 with the coupling was 0.2 eV narrower than measured on average, and it can be 1 eV narrower in an ionic crystal.", "The remaining notes are on the crystal's structure and ground state.", "Nearly all the compounds of Fr from which the hull is built are copies of like elements' compounds, so a missing competing phase is likelier than usual."], "values": {"band_gap_eV": 1.22, "gap_type": "indirect", "valence_top_at": "X", "conduction_bottom_at": "Γ", "least_direct_gap_eV": 1.32, "least_direct_gap_at": "Γ", "band_gap_with_spin_orbit_eV": 1.04, "least_direct_gap_with_spin_orbit_eV": 1.12}, "structure": {"cell": {"a": 8.884}, "sites": [["Fr", "4a", 0, 0, 0], ["Rb", "8c", 0.25, 0.25, 0.25], ["Sb", "4b", 0.5, 0.5, 0.5]], "relaxed_in": "r²SCAN+rVV10", "starting_structure": "a guess, made by putting other elements into another crystal's structure, with its cell estimated from like compounds, by learned potentials and a fit to DFT's volumes"}, "ground_state": {"method": "r²SCAN+rVV10", "program": "dft", "energy_above_hull_meV_per_atom": 0, "band_gap_eV": 1.14, "band_gap_with_spin_orbit_eV": 0.99, "magnetic_order": "none"}, "run_times": {"this_property": ["HSE06 single point with band energies, 2 runs (4 atoms): 3 s (3×3×3 k-mesh, bands at 1 k-point) and 6 s (5×5×5 k-mesh, bands at 3 k-points) on 16 vCPUs (AMD EPYC).", "HSE06+SOC single point with band energies (4 atoms, 3×3×3 k-mesh, bands at 1 k-point): 85 s on 32 vCPUs (Intel Xeon).", "Together these used 48 vCPU-minutes."]}}